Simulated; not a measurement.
{"formula": "Ba3Zn9Al2", "space_group": "Immm", "property": "plasma frequency and Fermi velocity", "method": {"name": "r²SCAN", "program": "The DFT code and BoltzTraP2 26.3.1", "known_error": "In our tests on 28 metals, its plasma frequencies missed the measured ones by 13% in the median and were mostly too high, most of all in the magnets Fe and FeSn, at 1.7 and 2.6 times the measured."}, "notes": ["BoltzTraP2 interpolated the bands from 2044 irreducible k-points. The sums over the Fermi surface are at 300 K, without spin–orbit coupling. The plasma frequency is Drude's, unscreened. All electrons are taken to have one mean free path λ, which isn't calculated. Correlations that make electrons heavier are left out."], "caution": "The crystal's structure or ground state is in some doubt; see the notes after the results.", "structure": {"cell": {"a": 4.494, "b": 8.947, "c": 15.962}, "sites": [["Ba", "2a", 0, 0, 0], ["Ba", "4i", 0, 0, 0.2749], ["Zn", "2d", 0.5, 0, 0.5], ["Zn", "8l", 0, 0.2957, 0.1137], ["Zn", "8l", 0, 0.3514, 0.3691], ["Al", "4h", 0, 0.1615, 0.5]], "relaxed_in": "r²SCAN", "starting_structure": "a guess, made by putting other elements into a known structure and scaling its cell"}, "values": {"plasma_frequency_eV": 3.1, "rms_fermi_velocity_1e5_m_per_s": 4.47, "resistivity_times_mean_free_path_1e-16_ohm_m2": 25.7, "lowest_plasma_frequency_eV": 2.59, "highest_plasma_frequency_eV": 3.68, "resistivity_times_mean_free_path_along_best_axis_1e-16_ohm_m2": 19.9, "resistivity_times_mean_free_path_along_worst_axis_1e-16_ohm_m2": 31.3}, "ground_state": {"method": "r²SCAN", "program": "dft", "energy_above_hull_meV_per_atom": 96, "magnetic_order": "none"}, "notes_on_the_results": {"notes": ["The plasma frequency is 3.68 eV along a, 2.94 along b and 2.59 along c, with a root mean square of 3.10. On their own k-mesh, these sums have 0.42 states per eV and atom at the Fermi level.", "The resistivity times λ is 19.9 × 10⁻¹⁶ Ω m² along a, 29.1 along b and 31.3 along c, with a harmonic mean of 25.7.", "The remaining notes are on the crystal's structure and ground state.", "The crystal's relaxation moved far from the starting structure.", "Started from a learned potential's guess instead, DFT relaxes the crystal into another form, with space group Immm and 22.49 Å³ per atom, which is 10 meV per atom lower, and which the energy above the hull doesn't count."]}, "run_times": {"this_property": ["r²SCAN single point with band energies, 9 runs (14 atoms, 135 k-points): from 14 s (bands at 60 k-points) to 2.0 min (bands at 2,044 k-points) on 16 vCPUs (Intel Xeon), summing to 6.8 min.", "BoltzTraP2, band interpolation and Boltzmann transport, 5 runs (14 atoms, 7 bands): from 3 s (60 irreducible k-points) to 20 s (2,044 irreducible k-points) on 4 vCPUs (Intel Xeon), summing to 40 s.", "Together these used 1.9 vCPU-hours."]}}